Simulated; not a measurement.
{"material": "amorphous Si₆₄Y₃₆ oxynitride with 6% N", "family": "silicate, aluminate and oxynitride glasses", "design": {"Al": 0, "Mg": 0, "Sr": 0, "La": 0, "Y": 36, "Sc": 0, "Ta": 0, "Ti": 0, "nitrogen": 6}, "nominal_atomic_percent": {"Si": 23.13, "Y": 13.01, "O": 60.03, "N": 3.83}, "method": "One small cell of this glass, which a learned potential quenched from the melt. r²SCAN in the DFT code relaxed the atoms without spin, in a cell whose volume the potential had set, and HSE06 was run on the result. A gap lies between a cell's highest filled and lowest empty levels at Γ, so tail and defect states count. The formation energy is from the elements' crystals and O₂ and N₂ molecules, with no correction. The quench is many orders of magnitude faster than any real melt's, and the glass has no hydrogen or pores, so a deposited film may be denser or lighter. This composition may crystallise, unmix or lose nitrogen when it is really melted.", "check_against_measurements": "None of these values has been checked against measurements.", "atoms_in_the_cell": {"N": 3, "O": 50, "Si": 19, "Y": 11}, "shows_crystalline_order": false, "formation_energy_ev_per_atom": -3.11, "r2scan_gap_ev": 4.367, "hse06_gap_ev": 5.316, "relaxation": {"converged": true, "steps": 8, "energy_change_ev": -0.106, "largest_force_left_ev_per_angstrom": 0.041}, "structure_from_the_learned_potential": {"cubic_cell_side_angstrom": 10.452, "positions_angstrom": {"N": [[5.764, 3.332, 0.485], [1.899, 6.954, 1.726], [4.996, 2.745, 7.952]], "O": [[4.931, 9.386, 4.404], [9.939, 6.769, 0.764], [6.131, 7.959, 8.482], [2.515, 1.615, 8.236], [7.578, 8.009, 3.47], [5.436, 7.05, 6.049], [7.925, 6.849, 6.919], [6.687, 9.359, 6.402], [9.18, 2.002, 6.22], [4.483, 7.543, 2.34], [4.779, 0.954, 9.496], [9.14, 0.008, 8.861], [1.328, 7.815, 5.407], [6.392, 4.904, 7.758], [9.797, 7.818, 8.861], [8.801, 4.359, 4.775], [1.298, 6.034, 7.389], [3.58, 2.186, 4.42], [3.548, 7.361, 8.779], [3.987, 5.087, 1.834], [8.522, 0.093, 3.217], [8.028, 6.058, 9.519], [1.683, 4.799, 9.842], [10.12, 8.574, 2.569], [3.435, 6.201, 4.163], [5.071, 8.798, 0.085], [10.07, 4.117, 1.099], [6.605, 5.356, 2.143], [10.449, 0.974, 1.571], [9.471, 8.839, 5.068], [9.079, 4.543, 7.657], [3.709, 4.836, 7.028], [8.07, 2.396, 1.988], [6.201, 0.682, 1.31], [0.43, 2.656, 9.474], [4.413, 0.1, 6.923], [7.198, 1.811, 9.302], [1.184, 0.014, 4.666], [7.965, 8.498, 0.269], [5.53, 3.822, 5.433], [1.935, 2.788, 1.181], [5.326, 6.055, 10.262], [5.783, 2.726, 3.082], [0.672, 3.794, 5.75], [10.218, 6.129, 3.398], [2.86, 0.267, 1.802], [1.124, 9.369, 9.614], [5.983, 1.244, 5.211], [0.43, 9.566, 7.099], [10.02, 2.347, 3.696]], "Si": [[5.465, 10.229, 5.663], [0.571, 9.258, 5.498], [9.742, 3.082, 5.197], [6.558, 7.811, 6.913], [3.271, 6.422, 2.541], [8.837, 7.323, 10.141], [4.947, 7.497, 9.589], [5.707, 2.416, 9.479], [8.863, 8.967, 3.546], [7.87, 5.528, 7.988], [4.057, 1.288, 7.989], [5.138, 2.487, 4.542], [9.264, 1.363, 2.551], [6.428, 2.229, 1.707], [0.314, 7.118, 2.216], [10.309, 9.391, 8.581], [0.908, 3.667, 0.294], [5.164, 4.135, 6.999], [5.414, 4.987, 1.052]], "Y": [[3.111, 6.847, 6.287], [8.714, 4.689, 2.567], [9.063, 2.229, 8.295], [6.854, 10.019, 9.797], [10.197, 6.046, 5.766], [5.835, 6.85, 3.845], [4.645, 9.68, 2.121], [1.868, 1.522, 3.273], [1.709, 0.848, 0.036], [1.563, 6.976, 9.694], [1.776, 3.899, 7.745]]}}, "structure_relaxed_by_dft": {"cubic_cell_side_angstrom": 10.452, "positions_angstrom": {"N": [[5.76, 3.325, 0.498], [1.917, 6.972, 1.702], [5.015, 2.742, 7.952]], "O": [[4.939, 9.392, 4.427], [9.962, 6.77, 0.751], [6.154, 7.952, 8.503], [2.525, 1.617, 8.222], [7.592, 7.996, 3.479], [5.445, 7.062, 6.065], [7.941, 6.845, 6.931], [6.717, 9.351, 6.418], [9.151, 2.025, 6.198], [4.515, 7.526, 2.335], [4.76, 0.958, 9.503], [9.104, 10.419, 8.879], [1.342, 7.838, 5.396], [6.392, 4.918, 7.759], [9.784, 7.809, 8.857], [8.756, 4.391, 4.743], [1.307, 6.043, 7.352], [3.601, 2.16, 4.488], [3.555, 7.369, 8.761], [3.967, 5.077, 1.837], [8.524, 0.089, 3.245], [8.034, 6.042, 9.524], [1.647, 4.793, 9.802], [10.127, 8.59, 2.555], [3.429, 6.227, 4.159], [5.037, 8.815, 0.078], [10.042, 4.116, 1.031], [6.596, 5.354, 2.133], [10.45, 0.963, 1.588], [9.483, 8.796, 5.059], [9.066, 4.509, 7.655], [3.718, 4.836, 7.028], [8.07, 2.381, 1.982], [6.197, 0.673, 1.332], [0.431, 2.628, 9.431], [4.436, 0.092, 6.932], [7.19, 1.796, 9.325], [1.157, 0.032, 4.658], [7.952, 8.456, 0.299], [5.546, 3.818, 5.444], [1.918, 2.797, 1.156], [5.305, 6.064, 10.277], [5.772, 2.704, 3.096], [0.615, 3.845, 5.728], [10.237, 6.132, 3.362], [2.863, 0.284, 1.83], [1.119, 9.367, 9.603], [6.019, 1.243, 5.237], [0.418, 9.58, 7.097], [10.012, 2.384, 3.687]], "Si": [[5.499, 10.227, 5.679], [0.568, 9.27, 5.492], [9.69, 3.122, 5.187], [6.571, 7.809, 6.928], [3.279, 6.434, 2.534], [8.84, 7.313, 10.144], [4.944, 7.503, 9.59], [5.697, 2.401, 9.488], [8.875, 8.962, 3.543], [7.883, 5.514, 7.99], [4.06, 1.28, 7.99], [5.156, 2.474, 4.575], [9.274, 1.359, 2.569], [6.432, 2.223, 1.72], [0.331, 7.143, 2.2], [10.303, 9.379, 8.585], [0.887, 3.652, 0.252], [5.171, 4.137, 7.003], [5.397, 4.982, 1.06]], "Y": [[3.124, 6.873, 6.301], [8.736, 4.696, 2.529], [9.051, 2.189, 8.283], [6.866, 10.014, 9.847], [10.214, 6.084, 5.708], [5.839, 6.836, 3.857], [4.63, 9.682, 2.159], [1.877, 1.558, 3.291], [1.722, 0.849, 0.053], [1.568, 6.969, 9.7], [1.766, 3.904, 7.717]]}}, "run_times": ["a learned potential's quench at 7 K/ps in LAMMPS, 4 melts to a run, 4 runs (399 to 401 atoms): 3,292 to 4,205 s each on 4 vCPUs (AMD EPYC).", "a learned potential's quench of 6 small cells in LAMMPS (83 atoms): 207 s on 4 vCPUs (AMD EPYC).", "r²SCAN relaxation, 6 runs (80 to 83 atoms): 30 to 98 s each on 16 vCPUs (Intel Xeon).", "r²SCAN single point, 6 runs (80 to 83 atoms): 6 to 21 s each on 16 vCPUs (AMD EPYC, Intel Xeon).", "HSE06 single point, 6 runs (80 to 83 atoms): 16 to 33 s each on 16 vCPUs (Intel Xeon)."]}